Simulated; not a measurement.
{"title": "Diffusion of P through Mo₃Si, as an interstitial", "series": ["Light impurities in Mo₃Si, between the sites", "P in silicides, between the sites"], "method": "Plane-wave PAW DFT in VASP 6.6.1, in a neutral periodic cell of the ideal crystal, of fixed size, with no spin–orbit coupling. The supercells have no spin, though PBEsol tested the guest's main structures for a moment. The learned potentials PET-MAD-S 1.6 and PET-OMat-S 1.0 proposed structures and shaped the optimiser's steps, and give none of the values. r²SCAN relaxed them with quicker settings: a coarse 2×2×2 k-mesh, a smearing of 0.2 eV, a cutoff of 400 eV, and softer PAW datasets, some with fewer semicore shells. Those also gave the guest's force constants, by central differences with the host held still. Its final energies are single points at 500 eV, with the recommended or harder datasets, on a 4×4×4 mesh in the coarse mesh's density (Harris's energy), extrapolated from a smearing of 0.1 eV to none. For those each structure was given any symmetry that it had within 0.1 Å, and stretched to those datasets' lattice, which was relaxed at 800 eV. r²SCAN+rVV10, PBEsol and RPBE gave single points at those structures on the coarse mesh, stretched to each one's own lattice (for r²SCAN+rVV10 only to first order, by the pressure), and take r²SCAN's correction for the mesh and its force constants. Each relaxed its own gases and elements.", "search": "Between them the potentials found 18 forms and tried 125 paths. r²SCAN's runs on those that could matter numbered 14 for single points, 5 for relaxations and 11 for searches for saddles. Each new saddle that converged was followed down to its ends. Twenty random cases were searched again, harder and from another seed but with the same potentials. They gave no path that was over 0.02 eV (1%) lower. The guest may push out a host atom that stays near, but the crystal has no other defect. In a real film, grain boundaries are often much faster than the lattice.", "definitions": "A migration barrier is the highest saddle of the lowest path found on which the guest can travel without end in those directions, over its lowest form. Directions are on the conventional cell's three axes. The diffusivity is a lone interstitial's, from harmonic transition-state theory for each hop found, summed over the crystal's network of them. It counts only the guest's own vibrations, and leaves out the host's, tunnelling, recrossing, expansion, melting and changes of phase. The theory fails where a barrier is under a few kT, and an error of 0.1 eV is 0.75 decades at 400 °C. The activation energy and D₀ are those of the tangent to ln D against 1/kT. The permeability is the interstitials' steady flux times a film's thickness, with 1 bar of each named gas on one side and no guest on the other. It assumes a dilute solution, surfaces in equilibrium with the gases, and that no compound of the guest forms, so under a reactive gas it's only a coefficient, to be scaled down to the guest's real activity. A relaxation volume is the defect's swelling of the crystal at a fixed shape: the rise in the cell's pressure times its volume, over the bulk modulus for an even scaling of the perfect crystal. A free crystal's can differ much where the crystal is anisotropic or its atoms shift under pressure, and a small one even in sign. The strain energy is roughly what the even swelling would release, and hasn't been taken off.", "known_errors": "We found no sound measurement for this sort of guest and host, so these values are unchecked. In tests, a still finer mesh moved barriers by up to 0.04 eV (3%) in eight cases, harder datasets at 600 eV by up to 0.01 eV (1%) in six, and a self-consistent density by as much in five. The fine mesh's own correction can be 0.2 eV (about 10%), so the path that the coarse one chose may not be quite the lowest. The cell's size wasn't tested. Relaxation volumes come from the coarse mesh, and were up to 12% off for five interstitials, and probably about 20% for copper's vacancy, though one doubtful test gave 50%. A hop that seemed to lie well under the highest had only one single point, which can miss its top.", "host": {"name": "Mo₃Si", "structure": "Cr₃Si type (A15)", "space_group": "Pm-3n (223)", "r²SCAN lattice constants, Å": [4.89, 4.89, 4.89], "r²SCAN bulk modulus, under a uniform stretch with no relaxation, GPa": 265, "supercell": "128 sites, about 14 Å or more from their images", "formation energy, eV per atom": {"r²SCAN": -0.33, "r²SCAN+rVV10": -0.34, "PBEsol": -0.37, "RPBE": -0.31}, "r²SCAN mean Bader charges, e": {"Mo": 0.2, "Si": -0.61}}, "traps": "In r²SCAN, the Mo vacancy binds this guest by 6.27 eV. In r²SCAN, the Si vacancy binds this guest by 8.55 eV. With vacancies in equilibrium, r²SCAN has at most about 10^-35 of the guests as interstitials at 400 °C. So a measured diffusivity would be that much lower, unless the guest moves faster with vacancies, which wasn't calculated. Such traps lower the effective diffusivity, but not the steady permeation by interstitials.", "values": {"migration barrier in all three dimensions, eV": {"static": {"r²SCAN": 0.16, "r²SCAN+rVV10": 0.15, "PBEsol": 0.13, "RPBE": 0.13}, "with zero-point energies": {"r²SCAN": 0.14, "r²SCAN+rVV10": 0.12, "PBEsol": 0.11, "RPBE": 0.11}}, "agreement": "r²SCAN, r²SCAN+rVV10, PBEsol and RPBE put the lowest static barrier from 0.13 to 0.16 eV, a spread of 19% of r²SCAN's value.", "diffusivity": {"log₁₀ D, with D in m²/s": {"100 °C": {"r²SCAN": -9.0, "r²SCAN+rVV10": -8.9, "PBEsol": -9.0, "RPBE": -8.8}, "400 °C": {"r²SCAN": -8.3, "r²SCAN+rVV10": -8.3, "PBEsol": -8.4, "RPBE": -8.3}, "800 °C": {"r²SCAN": -8.0, "r²SCAN+rVV10": -8.1, "PBEsol": -8.1, "RPBE": -8.0}}, "activation energy at 400 °C, eV": {"r²SCAN": 0.1, "r²SCAN+rVV10": 0.09, "PBEsol": 0.09, "RPBE": 0.08}, "log₁₀ D₀ at 400 °C, with D₀ in m²/s": {"r²SCAN": -7.6, "r²SCAN+rVV10": -7.6, "PBEsol": -7.7, "RPBE": -7.7}}, "log₁₀ of the permeability, in atoms m⁻¹ s⁻¹": {"under P₂": {"100 °C": {"r²SCAN": -45.1, "r²SCAN+rVV10": -43.6, "PBEsol": -39.8, "RPBE": -43.2}, "400 °C": {"r²SCAN": -17.2, "r²SCAN+rVV10": -16.4, "PBEsol": -14.3, "RPBE": -16.2}, "800 °C": {"r²SCAN": -4.3, "r²SCAN+rVV10": -3.7, "PBEsol": -2.5, "RPBE": -3.6}}, "under PH₃ and H₂": {"100 °C": {"r²SCAN": -51.5, "r²SCAN+rVV10": -50.0, "PBEsol": -47.5, "RPBE": -47.4}, "400 °C": {"r²SCAN": -18.3, "r²SCAN+rVV10": -17.5, "PBEsol": -16.2, "RPBE": -16.1}, "800 °C": {"r²SCAN": -2.8, "r²SCAN+rVV10": -2.3, "PBEsol": -1.5, "RPBE": -1.5}}}}, "the lowest form, in r²SCAN": {"form": "The guest lies 1.08 Å from the nearest site, which is one of Si. Site with no atom of its own within 0.7 Å: Si (1.1 Å from the guest). An atom of Si (2.0 Å from the guest) lies off the sites, or shares one.", "guest's nearest atoms' distances, Å": {"Si": [1.99], "Mo": [2.28, 2.28, 2.28]}, "guest's Bader charge, e": -1.41, "guest's Bader volume, Å³": 14.7, "quanta of the guest's vibrations, meV": [42, 42, 72], "relaxation volume, Å³": 20.5, "strain energy of the fixed cell, eV": 0.19, "atoms around the guest (x y z from it, Å)": "Si -1.15 -1.15 1.15; Mo 0.70 -0.64 -2.07; Mo 2.07 0.70 0.64; Mo -0.64 2.07 -0.70; Mo 1.82 -1.83 0.60; Mo -1.83 -0.60 -1.82; Mo -0.60 1.82 1.83; Si 1.87 1.87 -1.87; Mo -0.65 -3.13 -0.60; Mo 0.60 -0.65 3.13; Mo -3.13 0.60 0.65"}, "the highest saddle for travel in all three dimensions, in r²SCAN": {"on a hop in which": "the guest moves 1.07 Å", "form": "The guest lies 1.34 Å from the nearest site, which is one of Mo. Site with no atom of its own within 0.7 Å: Mo (1.3 Å from the guest). An atom of Mo (2.1 Å from the guest) lies off the sites, or shares one.", "guest's nearest atoms' distances, Å": {"Mo": [2.14, 2.25, 2.33, 2.5, 2.63], "Si": [2.16, 2.73]}, "guest's Bader charge, e": -1.18, "guest's Bader volume, Å³": 14.0, "quanta of the guest's vibrations across the path, meV": [42, 70], "relaxation volume, Å³": 19.5, "strain energy of the fixed cell, eV": 0.17, "atoms around the guest (x y z from it, Å)": "Mo -1.95 0.86 -0.17; Si 1.53 0.63 1.39; Mo 1.43 -0.84 -1.53; Mo 0.05 -2.04 1.13; Mo 1.25 1.70 -1.34; Mo -1.20 0.51 2.28; Si -1.27 -1.99 -1.37; Mo -1.21 0.49 -2.53; Mo -0.03 2.97 1.12; Mo -2.46 -1.89 1.08; Mo 2.48 -1.97 1.11"}, "path": {"about": "These hops can be repeated without end, with any steps between forms that differ by under 0.35 Å, which are taken to have no barrier and aren't listed. Energies here are r²SCAN's with the quicker settings, which can be 0.1 eV or more off, over form A, which is the lowest. A form with no energy wasn't fully relaxed in DFT, and its shape may be a learned potential's.", "forms": {"A": {"energy, eV": 0.0, "form": "The guest lies 1.08 Å from the nearest site, which is one of Si. Site with no atom of its own within 0.7 Å: Si (1.1 Å from the guest). An atom of Si (2.0 Å from the guest) lies off the sites, or shares one.", "guest's nearest atoms' distances, Å": {"Si": [1.99], "Mo": [2.28, 2.28, 2.28]}}, "B": {"energy, eV": -0.02, "form": "The guest lies 1.42 Å from the nearest site, which is one of Si.", "guest's nearest atoms' distances, Å": {"Si": [2.07], "Mo": [2.16, 2.33, 2.33, 2.56, 2.56]}}, "C": {"energy, eV": 0.09, "form": "The guest lies 1.22 Å from the nearest site, which is one of Mo. Site with no atom of its own within 0.7 Å: Mo (1.2 Å from the guest). An atom of Mo (2.1 Å from the guest) lies off the sites, or shares one.", "guest's nearest atoms' distances, Å": {"Mo": [2.14, 2.26, 2.26, 2.67, 2.67], "Si": [2.39, 2.39]}}}, "hops": [{"from": "B", "to": "A", "in which": "the guest moves 0.83 Å", "top, eV": 0.06}, {"from": "A", "to": "B", "in which": "the guest moves 0.83 Å", "top, eV": 0.06}, {"from": "B", "to": "C", "in which": "the guest moves 1.07 Å", "top, eV": 0.15}, {"from": "C", "to": "B", "in which": "the guest moves 1.07 Å", "top, eV": 0.15}]}, "run_times": ["a perfect crystal, relaxed in r²SCAN in VASP, 4 runs (1 to 8 atoms): 74 to 553 s each on 32 vCPUs (AMD EPYC, Intel Xeon).", "a perfect crystal, relaxed in PBEsol in VASP, 3 runs (1 to 8 atoms): 35 to 186 s each on 32 vCPUs (AMD EPYC).", "a perfect crystal, relaxed in RPBE in VASP, 3 runs (1 to 8 atoms): 33 to 226 s each on 32 vCPUs (AMD EPYC, Intel Xeon).", "a perfect crystal, relaxed in r²SCAN+rVV10 in VASP, 3 runs (1 to 8 atoms): 50 to 246 s each on 32 vCPUs (AMD EPYC).", "a reference gas, relaxed in r²SCAN in VASP, with its vibrations, 3 runs (2 to 4 atoms): 186 to 377 s each on 16 vCPUs (AMD EPYC).", "a reference gas, relaxed in PBEsol in VASP, with its vibrations, 3 runs (2 to 4 atoms): 65 to 195 s each on 16 vCPUs (AMD EPYC, Intel Xeon).", "a reference gas, relaxed in RPBE in VASP, with its vibrations, 3 runs (2 to 4 atoms): 90 to 153 s each on 16 vCPUs (AMD EPYC).", "a reference gas, relaxed in r²SCAN+rVV10 in VASP, with its vibrations, 3 runs (2 to 4 atoms): 446 to 859 s each on 16 vCPUs (AMD EPYC).", "single points in r²SCAN and r²SCAN+rVV10 in VASP, with Bader charges by critic2, and r²SCAN's levels on the fine mesh, 6 runs (128 to 129 atoms): 5,585 to 14,837 s each on 32 vCPUs (AMD EPYC, Intel Xeon).", "a PBEsol single point in VASP, on the coarse mesh, 6 runs (128 to 129 atoms): 959 to 1,992 s each on 16 vCPUs (AMD EPYC, Intel Xeon).", "a RPBE single point in VASP, on the coarse mesh, 6 runs (128 to 129 atoms): 1,297 to 1,904 s each on 16 vCPUs (AMD EPYC, Intel Xeon).", "a search for forms and paths with the learned potential PET-MAD-S 1.6, which only proposes structures (129 atoms): 2,091 s on 8 vCPUs (Intel Xeon).", "a search for forms and paths with the learned potential PET-OMat-S 1.0, which only proposes structures (129 atoms): 883 s on 8 vCPUs (AMD EPYC).", "the choice of the next runs, with any further paths from the learned potential PET-MAD-S 1.6, 13 runs: 1 to 4 s each on 4 vCPUs (AMD EPYC, Intel Xeon).", "a r²SCAN single point in VASP, to screen a proposed structure, 14 runs (129 atoms): 817 to 2,044 s each on 16 vCPUs (AMD EPYC, Intel Xeon).", "a r²SCAN relaxation in VASP, with the guest's force constants, 5 runs (129 atoms): 3,544 to 7,891 s each on 32 vCPUs (AMD EPYC, Intel Xeon).", "a r²SCAN search for a saddle in VASP, with the guest's force constants and a descent to its ends, 7 runs (129 atoms): 5,281 to 17,473 s each on 32 vCPUs (AMD EPYC, Intel Xeon).", "a r²SCAN search for a saddle in VASP, from an elastic band, with the guest's force constants and a descent to its ends, 4 runs (129 atoms): 12,375 to 16,397 s each on 32 vCPUs (AMD EPYC, Intel Xeon).", "PBEsol single points in VASP, with and without spin, 2 runs (129 atoms): 2,812 to 3,215 s each on 16 vCPUs (AMD EPYC, Intel Xeon)."]}